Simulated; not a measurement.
{"formula": "Sc3O2F5", "space_group": "Pnma", "property": "phonon spectrum", "method": {"name": "harmonic phonons by finite displacements in r²SCAN", "program": "The DFT code for the forces and phonopy 4.13 for the interpolation, with our own scripts for the force constants and sums", "known_error": "In our tests of r²SCAN on insulators without moments, the highest optical frequency at Γ, without any longitudinal shift, was typically 1.3% from the measured one (91 crystals) and the entropy at 298 K 1.2% (62), with nine in ten within about 6 and 4%, but one soft polar mode was 30% too low."}, "notes": ["The force constants are from frozen waves at 8 distinct wavevectors, on a superlattice that is at least 9 Å across.", "The LO–TO splitting is from Born charges and ε∞ found by perturbation theory with r²SCAN.", "The optical frequencies at Γ are without the shift of the longitudinal modes.", "On a superlattice under 10 Å across the displacements may be off by 5% or more, since it has few of the long waves on which they rest.", "The sums over the modes are given whether or not the crystal survives to each temperature, and leave out anharmonicity and thermal expansion.", "An instability between the calculated wavevectors could be missed, as could a weak one to a uniform strain.", "The Debye temperature is that of a Debye spectrum with the same mean frequency, and can lie far from the usual one, which rests on the sound waves.", "The dispersion's lines are in the reciprocal axes of the conventional cell, and run from Γ up to the wave that doubles the primitive cell. A point with * is interpolated, which is least sure for the lowest branches, and can make a real mode imaginary. At ζ = 0 the longitudinal modes have their shift for that direction. On a superlattice under 10 Å across, a low mode with * can be off by half or more, as one was in our test of HfVGe. Only the lowest and the highest modes are listed, and … stands for the rest.", "Wavevectors q are in the reciprocal axes of the conventional cell.", "The remaining notes are on the crystal's structure and ground state.", "The gap of a halide in r²SCAN is typically 25 to 35% too narrow, by our tests."], "values": {"has_imaginary_modes": false, "highest_frequency_cm-1": 699, "optical_frequencies_at_gamma_cm-1": [51, 70, 73, 93, 113, 116, 122, 124, 136, 138, 144, 145, 146, 153, 159, 178, 182, 189, 192, 195, 197, 198, 202, 212, 215, 220, 221, 221, 225, 228, 233, 234, 238, 241, 247, 248, 260, 265, 266, 267, 269, 272, 275, 278, 284, 287, 287, 289, 291, 296, 299, 300, 301, 305, 315, 319, 327, 330, 333, 333, 342, 342, 350, 350, 351, 355, 357, 358, 369, 371, 375, 376, 378, 378, 378, 379, 380, 383, 390, 397, 397, 399, 403, 405, 406, 421, 421, 422, 430, 431, 437, 438, 440, 452, 458, 461, 462, 462, 475, 487, 488, 494, 510, 515, 523, 527, 537, 572, 574, 585, 606, 609, 633, 634, 656, 658, 665], "highest_longitudinal_frequency_at_gamma_cm-1": 699, "frequencies_at_zone_boundary_cm-1": {"q = (0, 1/2, 0)": [28, 28, 40, 40, 69, 69, 95, 95, 120, 120, 131, 131, 146, 146, 148, 148, 166, 166, 177, 177, 197, 197, 202, 202, 206, 206, 208, 208, 217, 217, 231, 231, 232, 232, 235, 235, 240, 240, 253, 253, 264, 264, 269, 269, 273, 273, 280, 280, 285, 285, 297, 297, 298, 298, 302, 302, 320, 320, 322, 322, 325, 325, 334, 334, 349, 349, 351, 351, 359, 359, 367, 367, 373, 373, 377, 377, 381, 381, 382, 382, 388, 388, 396, 396, 405, 405, 414, 414, 416, 416, 431, 431, 438, 438, 445, 445, 460, 460, 463, 463, 480, 480, 492, 492, 512, 512, 525, 525, 539, 539, 573, 573, 608, 608, 634, 634, 657, 657, 666, 666], "q = (0, 0, 1/2)": [85, 85, 123, 123, 126, 126, 133, 133, 148, 148, 157, 157, 168, 168, 175, 175, 176, 176, 178, 178, 197, 197, 202, 202, 205, 205, 215, 215, 218, 218, 233, 233, 233, 233, 239, 239, 241, 241, 252, 252, 259, 259, 262, 262, 272, 272, 287, 287, 289, 289, 291, 291, 297, 297, 307, 307, 310, 310, 316, 316, 316, 316, 326, 326, 331, 331, 346, 346, 347, 347, 355, 355, 370, 370, 370, 370, 372, 372, 379, 379, 386, 386, 399, 399, 401, 401, 414, 414, 420, 420, 433, 433, 434, 434, 436, 436, 442, 442, 453, 453, 460, 460, 460, 460, 509, 509, 525, 525, 595, 595, 603, 603, 623, 623, 631, 631, 638, 638, 648, 648], "q = (0, 1/2, 1/2)": [91, 91, 113, 113, 127, 127, 131, 131, 157, 157, 162, 162, 164, 164, 168, 168, 178, 178, 183, 183, 191, 191, 202, 202, 204, 204, 217, 217, 218, 218, 226, 226, 234, 234, 239, 239, 247, 247, 250, 250, 261, 261, 264, 264, 271, 271, 282, 282, 289, 289, 293, 293, 301, 301, 302, 302, 310, 310, 313, 313, 322, 322, 329, 329, 335, 335, 337, 337, 346, 346, 359, 359, 365, 365, 370, 370, 376, 376, 380, 380, 385, 385, 399, 399, 401, 401, 413, 413, 420, 420, 431, 431, 435, 435, 437, 437, 445, 445, 453, 453, 459, 459, 459, 459, 509, 509, 525, 525, 593, 593, 606, 606, 624, 624, 625, 625, 641, 641, 647, 647], "q = (1/2, 0, 0)": [114, 114, 128, 128, 132, 132, 142, 142, 145, 145, 152, 152, 158, 158, 168, 168, 184, 184, 186, 186, 189, 189, 190, 190, 193, 193, 206, 206, 223, 223, 229, 229, 230, 230, 236, 236, 253, 253, 268, 268, 271, 271, 271, 271, 274, 274, 277, 277, 281, 281, 294, 294, 301, 301, 310, 310, 316, 316, 322, 322, 326, 326, 331, 331, 337, 337, 342, 342, 353, 353, 360, 360, 366, 366, 374, 374, 376, 376, 385, 385, 397, 397, 401, 401, 408, 408, 417, 417, 426, 426, 426, 426, 441, 441, 443, 443, 452, 452, 454, 454, 490, 490, 496, 496, 498, 498, 498, 498, 587, 587, 588, 588, 599, 599, 618, 618, 647, 647, 668, 668], "q = (1/2, 0, 1/2)": [116, 116, 131, 131, 140, 140, 148, 148, 165, 165, 165, 165, 168, 168, 170, 170, 180, 180, 181, 181, 184, 184, 189, 189, 196, 196, 206, 206, 210, 210, 213, 213, 217, 217, 219, 219, 236, 236, 237, 237, 239, 239, 241, 241, 251, 251, 270, 270, 275, 275, 281, 281, 295, 295, 301, 301, 327, 327, 333, 333, 339, 339, 339, 339, 340, 340, 350, 350, 356, 356, 366, 366, 374, 374, 384, 384, 394, 394, 402, 402, 403, 403, 415, 415, 421, 421, 431, 431, 435, 435, 440, 440, 449, 449, 452, 452, 452, 452, 465, 465, 492, 492, 501, 501, 505, 505, 514, 514, 573, 573, 578, 578, 583, 583, 584, 584, 624, 624, 636, 636], "q = (1/2, 1/2, 0)": [120, 120, 120, 120, 136, 136, 136, 136, 152, 152, 152, 152, 160, 160, 160, 160, 185, 185, 185, 185, 192, 192, 192, 192, 199, 199, 199, 199, 222, 222, 222, 222, 236, 236, 236, 236, 257, 257, 257, 257, 273, 273, 273, 273, 275, 275, 275, 275, 287, 287, 287, 287, 306, 306, 306, 306, 319, 319, 319, 319, 329, 329, 329, 329, 341, 341, 341, 341, 356, 356, 356, 356, 368, 368, 368, 368, 382, 382, 382, 382, 399, 399, 399, 399, 412, 412, 412, 412, 426, 426, 426, 426, 444, 444, 444, 444, 451, 451, 451, 451, 492, 492, 492, 492, 498, 498, 498, 498, 588, 588, 588, 588, 607, 607, 607, 607, 660, 660, 660, 660], "q = (1/2, 1/2, 1/2)": [121, 121, 121, 121, 150, 150, 150, 150, 156, 156, 156, 156, 175, 175, 175, 175, 183, 183, 183, 183, 186, 186, 186, 186, 199, 199, 199, 199, 211, 211, 211, 211, 220, 220, 220, 220, 232, 232, 232, 232, 241, 241, 241, 241, 260, 260, 260, 260, 280, 280, 280, 280, 298, 298, 298, 298, 330, 330, 330, 330, 337, 337, 337, 337, 351, 351, 351, 351, 356, 356, 356, 356, 381, 381, 381, 381, 398, 398, 398, 398, 405, 405, 405, 405, 433, 433, 433, 433, 434, 434, 434, 434, 448, 448, 448, 448, 461, 461, 461, 461, 494, 494, 494, 494, 512, 512, 512, 512, 576, 576, 576, 576, 581, 581, 581, 581, 631, 631, 631, 631]}, "dispersion_cm-1": {"(ζ, 0, 0)": {"ζ = 0": [0, 0, 0, 51, 71, 73, 93, 113, 116, 122, 124, 136, 138, 144, 145, 146, 153, "…", 634, 647, 656, 665, 699], "ζ = 1/4*": [67, 75, 97, 104, 107, 107, 111, 125, 128, 139, 140, 146, 152, 155, 160, "…", 639, 641, 647, 654, 689], "ζ = 1/2": [114, 114, 128, 128, 132, 132, 142, 142, 145, 145, 152, 152, 158, 158, 168, 168, 184, 184, 186, 186, 189, 189, 190, 190, 193, 193, 206, 206, 223, 223, "…", 588, 588, 599, 599, 618, 618, 647, 647, 668, 668]}, "(0, ζ, 0)": {"ζ = 0": [0, 0, 0, 51, 71, 73, 93, 116, 122, 124, 136, 138, 138, 144, 145, 146, 153, "…", 634, 656, 658, 665, 666], "ζ = 1/4*": [14, 21, 34, 42, 61, 80, 100, 104, 109, 128, 133, 133, 141, 146, 148, "…", 634, 657, 658, 666, 666], "ζ = 1/2": [28, 28, 40, 40, 69, 69, 95, 95, 120, 120, 131, 131, 145, 145, 148, 148, 166, 166, 177, 177, 197, 197, 202, 202, 206, 206, 208, 208, 217, 217, "…", 573, 573, 608, 608, 634, 634, 657, 657, 666, 666]}, "(0, 0, ζ)": {"ζ = 0": [0, 0, 0, 51, 71, 73, 93, 113, 116, 122, 124, 136, 138, 144, 145, 148, 153, "…", 634, 656, 658, 665, 672], "ζ = 1/4*": [49, 77, 98, 107, 112, 113, 115, 115, 116, 128, 147, 150, 151, 152, 161, "…", 633, 650, 651, 655, 664], "ζ = 1/2": [85, 85, 123, 123, 126, 126, 133, 133, 148, 148, 157, 157, 168, 168, 175, 175, 176, 176, 178, 178, 197, 197, 201, 201, 205, 205, 215, 215, 218, 218, "…", 603, 603, 623, 623, 631, 631, 638, 638, 648, 648]}}, "density_of_states": {"bin_width_cm-1": 40, "percent_of_modes": [0, 1, 3, 7, 10, 10, 9, 9, 10, 10, 10, 7, 5, 1, 4, 3, 2, 0]}, "mean_frequency_cm-1": 334, "mean_frequency_by_element_cm-1": {"Sc": 290, "O": 466, "F": 307}, "debye_temperature_of_the_mean_frequency_K": 640, "widest_gap_cm-1": 10, "branch_groups": [{"branches": 108, "range_cm-1": [0, 527], "kinetic_energy_percent": {"F": 53, "Sc": 32, "O": 15}}, {"branches": 12, "range_cm-1": [537, 699], "kinetic_energy_percent": {"O": 65, "F": 21, "Sc": 14}}], "zero_point_energy_meV_per_atom": 62.1, "vibrational_free_energy_meV_per_atom": {"50 K": 62, "100 K": 61, "200 K": 54, "298 K": 38, "600 K": -46, "1000 K": -213}, "vibrational_entropy_J_per_K_mol_atoms": {"50 K": 0.6, "100 K": 3.4, "200 K": 11.3, "298 K": 18.5, "600 K": 33.8, "1000 K": 46.1}, "isochoric_heat_capacity_J_per_K_mol_atoms": {"50 K": 1.7, "100 K": 7.2, "200 K": 15.8, "298 K": 19.8, "600 K": 23.5, "1000 K": 24.4}, "isochoric_specific_heat_at_298_K_J_per_g_K": 0.758, "mean_on_site_force_constant_N_per_m": {"Sc": 264, "O": 222, "F": 122}, "rms_displacement_along_one_axis_at_298_K_Å": {"Sc": 0.065, "O": 0.07, "F": 0.09}, "rms_displacement_along_one_axis_at_0_K_Å": {"Sc": 0.04, "O": 0.052, "F": 0.059}, "rms_displacement_by_axis_at_298_K_Å": {"Sc": {"a": 0.061, "b": 0.072, "c": 0.063}, "O": {"a": 0.065, "b": 0.073, "c": 0.072}, "F": {"a": 0.089, "b": 0.094, "c": 0.089}}}, "structure": {"cell": {"a": 5.263, "b": 16.363, "c": 4.972}, "sites": [["Sc", "4c", 0.2359, 0.25, 0.0466], ["Sc", "8d", 0.1672, 0.097, 0.4578], ["O", "8d", 0.0408, 0.6691, 0.7991], ["F", "4c", 0.0983, 0.25, 0.6537], ["F", "8d", 0.1215, 0.5159, 0.7155], ["F", "8d", 0.1642, 0.6225, 0.3189]], "relaxed_in": "r²SCAN", "starting_structure": "a guess, made by putting other elements into another crystal's structure, and relaxing or resizing it with learned potentials"}, "ground_state": {"method": "r²SCAN", "program": "dft", "energy_above_hull_meV_per_atom": 3, "magnetic_order": "none"}, "notes_on_the_results": {"notes": ["The zone's boundary is listed only where a wave doubles the cell. The softest mode there has 51% of its kinetic energy on Sc, 38% on F and 11% on O, and moves the atoms mostly along c."]}, "run_times": {"this_property": ["r²SCAN single point, 142 runs: from 18 s (40 atoms, 64 k-points) to 2.7 min (80 atoms, 32 k-points) on 16 vCPUs, summing to 2.9 h.", "r²SCAN DFPT permittivity and Born charges with their ground state (40 atoms, 24 k-points, further k-points of its own for the field's response): 49 s on 16 vCPUs (Intel Xeon).", "phonopy, phonon spectrum and thermal properties from given force constants (40 atoms): 11 s on 4 vCPUs (AMD EPYC).", "phonopy, phonon density of states from given force constants (40 atoms): 9 s on 4 vCPUs (AMD EPYC).", "phonopy, phonon dispersion from given force constants (40 atoms): 3 s on 4 vCPUs (AMD EPYC).", "Together these used 46 vCPU-hours."]}}